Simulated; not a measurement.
{"formula": "La2Pd6Al", "space_group": "R-3m", "property": "plasma frequency and Fermi velocity", "method": {"name": "r²SCAN", "program": "The DFT code and BoltzTraP2 26.3.1", "known_error": "In our tests on 28 metals, its plasma frequencies missed the measured ones by 13% in the median and were mostly too high, most of all in the magnets Fe and FeSn, at 1.7 and 2.6 times the measured."}, "notes": ["BoltzTraP2 interpolated the bands from 366 irreducible k-points. The sums over the Fermi surface are at 300 K, without spin–orbit coupling. The plasma frequency is Drude's, unscreened. All electrons are taken to have one mean free path λ, which isn't calculated. Correlations that make electrons heavier are left out."], "caution": "The crystal's structure or ground state is in some doubt; see the notes after the results.", "structure": {"cell": {"a": 5.821, "c": 17.551}, "sites": [["La", "6c", 0, 0, 0.2645], ["Pd", "18h", 0.1623, 0.8377, 0.5649], ["Al", "3a", 0, 0, 0]], "relaxed_in": "r²SCAN", "starting_structure": "a guess, made by putting other elements into another crystal's structure, and relaxing or resizing it with learned potentials"}, "values": {"plasma_frequency_eV": 4.17, "rms_fermi_velocity_1e5_m_per_s": 5.98, "resistivity_times_mean_free_path_1e-16_ohm_m2": 18.2, "lowest_plasma_frequency_eV": 3.52, "highest_plasma_frequency_eV": 5.25, "resistivity_times_mean_free_path_along_best_axis_1e-16_ohm_m2": 12.6, "resistivity_times_mean_free_path_along_worst_axis_1e-16_ohm_m2": 23.3}, "ground_state": {"method": "r²SCAN", "program": "dft", "energy_above_hull_meV_per_atom": 0, "magnetic_order": "none"}, "notes_on_the_results": {"notes": ["The plasma frequency is 3.52 eV in the ab plane and 5.25 along c, with a root mean square of 4.17. On their own k-mesh, these sums have 0.36 states per eV and atom at the Fermi level.", "The resistivity times λ is 23.3 × 10⁻¹⁶ Ω m² in the ab plane and 12.6 along c, with a harmonic mean of 18.2.", "The remaining notes are on the crystal's structure and ground state.", "Learned potentials relaxed some other structures of this formula and put them higher, and DFT didn't calculate them, so one may still be lower."]}, "run_times": {"this_property": ["r²SCAN single point with band energies (9 atoms, 320 k-points, bands at 55 k-points): 18 s on 4 vCPUs (AMD EPYC).", "r²SCAN single point with band energies, 4 runs (9 atoms, 320 k-points): from 11 s (bands at 146 k-points) to 19 s (bands at 320 k-points) on 16 vCPUs (AMD EPYC), summing to 63 s.", "BoltzTraP2, band interpolation and Boltzmann transport, 3 runs (9 atoms, 4 bands): from 6 s (55 irreducible k-points) to 7 s (146 irreducible k-points) on 4 vCPUs (AMD EPYC), summing to 19 s.", "Together these used 19 vCPU-minutes."]}}